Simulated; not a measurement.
{"material": "P6₃/mmc Zr(10-10) on P-31m Li₂ZrF₆(10-11)", "family": "metals on semiconductors and insulators", "design": {"substrate": "Li2ZrF6", "film": "Zr", "fit": 1}, "method": "One abrupt interface between two stoichiometric slabs in vacuum, at 0 K, with the film strained to the substrate. Indices are on the axes of each space group's standard setting. Each crystal was relaxed beforehand in r²SCAN+rVV10 in VASP. The learned potential PET-MAD ranked its faces and endings, and with D3 chose the arrangement, and but for magnetic metals and some other magnets set the film's thinning and inner displacements and each slab's far face, which DFT holds as they are. r²SCAN+rVV10 in our DFT code (PAW, 480 eV, dipole correction) relaxed up to 6 Å on each side of the interface, and the same atoms of each slab alone, for up to three pairs of endings. The values are those of the pair with the highest work of separation less the cost of its two cuts, which is the potential's less what the bare slabs gain in DFT. Band edges are those of the unstrained bulk crystals in HSE06, plus any spin–orbit shift from r²SCAN in VASP, lined up by the atoms' potentials in each slab's middle, and followed to the interface along any field there.", "check_against_measurements": {"summary": "The barriers were compared with published measurements on 249 pairs, whatever face was measured and with a pair's two barriers related by its measured gap, and were 0.45 eV off for electrons and 0.53 for holes (root mean square), with the largest misses on wide gaps. Their differences between two substrates under one metal beat predicting none, though for electrons only narrowly without the gaps of over 5 eV, but those between two metals on one substrate didn't: they were 0.44 eV off against 0.38, though 70% of those measured at 0.2 eV or more had the right sign. The works were compared with those of 62 pairs, mostly from liquid drops on ceramics or glass and then raised by 28% (the median by which the solid metals' calculated surface energies exceed their liquids' measured surface tensions), and were 0.76 J/m² too high on average, most of all on nitrides, SiC and diamond, and their differences were worse than predicting none (1.04 against 0.54 J/m²). The dipole is unchecked. Where two metals' barriers were calculated to differ by 0.65 eV or more, the measured difference was typically a third of that, so a ranking of metals is the calculation's, and may not hold in real contacts. The 25 electron barriers that were calculated at 0.6 eV or less, with 1.5 eV or more for holes, were 0.5 eV too low on average. About a fifth of the library was added after this comparison: most of its magnets, ordered alloys and semimetals, every crystal of over 24 atoms, and those with Pr, Nd or a noble gas. Eleven electron barriers with those metals, seven of them Cr's, were then 0.77 eV off, or 0.43 without Cr on BN, which was 2.2 eV too low. Three more were stopped unfinished.", "properties": {"electron barrier": {"bar": "missed, with an error in a change of substrate of 0.63 eV, against a bar of 0.40 and 1.31 for predicting no change", "least_change_taken_as_resolved": "0.65 eV"}, "hole barrier": {"bar": "missed, with an error in a change of substrate of 0.80 eV, against a bar of 0.40 and 1.71 for predicting no change", "least_change_taken_as_resolved": "0.8 eV"}}, "failed": {"a barrier's change between two metals on one substrate": "an error of 0.44 eV, against a bar of 0.40 and 0.38 for predicting no change", "work of separation": "an error in a change of 1.04 J/m², against a bar of 0.45 and 0.54 for predicting no change"}}, "known_limit": "Against measurements of liquid metals on crystals with a gap, this method's works of separation did worse than predicting no change. They are those of ideal, clean faces, and can be many times the measured ones, above all on diamond, SiC and nitrides.", "warnings": ["Nothing tests how far the two crystals would react in time, or whether this interface could be grown. Other faces, endings or oxygen contents can give very different values."], "substrate": {"formula": "Li2ZrF6", "space_group": "P-31m", "lattice_lengths_A": [4.905, 4.905, 4.611], "face": "(10-11)", "cells_in_the_ending": 1, "outer_planes_before_relaxing": "F, LiF at 1.2 Å, ZrF at 1.7 Å, LiF at 2.2 Å", "on_the_relaxed_bare_face": "each element's outermost atom lies at a depth of 0.0 Å for F, 1.5 Å for Li and 1.7 Å for Zr", "hse06_gap_eV": 8.98, "r2scan_rvv10_gap_without_spin_orbit_coupling_eV": 7.45, "spin_orbit_coupling_included": true, "bare_ionisation_energy_eV": 11.69, "bare_electron_affinity_eV": 2.71}, "film": {"formula": "Zr", "space_group": "P6_3/mmc", "lattice_lengths_A": [3.236, 3.236, 5.14], "face": "(10-10)", "cells_in_the_ending": 1, "outer_planes_before_relaxing": "Zr, Zr at 0.9 Å, Zr at 2.8 Å", "note": "The lattice lengths are the unstrained crystal's, and the bare levels the strained film's.", "bare_work_function_eV": 3.59}, "fit": "4 cells of Zr(10-10) on 2 of Li₂ZrF₆(10-11), with [0001] along [1-210], in 61.5 Å² and 148 atoms; the film is strained by −3.1% and −4.6% in the plane and +4.2% along its normal", "values": {"electron_barrier_eV": 0.87, "hole_barrier_eV": 8.11, "work_of_separation_J_per_m2": 0.89, "shortest_distance_across_A": 2.19, "interface_dipole_eV": 0.01}, "standard_errors": {}, "definitions": {"electron_barrier_eV": "The substrate's conduction edge less the Fermi level.", "hole_barrier_eV": "The Fermi level less the substrate's valence edge.", "work_of_separation_J_per_m2": "The energy to part the interface into two relaxed slabs, with the film still strained.", "shortest_distance_across_A": "The shortest distance between an atom of the substrate and one of the film.", "interface_dipole_eV": "How far joining raises the film's levels against the substrate's, from where a common vacuum level puts them."}, "search": ["the learned potential PET-MAD, with D3's dispersion, relaxed 32 placings, and has a work of separation of 1.11 J/m² for this one", "Li₂ZrF₆ ends, before relaxing and in one cell of its face, in F, LiF at 1.2 Å, ZrF at 1.7 Å, LiF at 2.2 Å", "Zr ends, before relaxing and in one cell of its face, in Zr, Zr at 0.9 Å, Zr at 2.8 Å"], "other_endings": [], "bonding": "shortest distance across 2.19 Å (Zr–F, the film's atom first); contacts within 1.17 times their covalent radii and 0.7 Å of both atoms' shortest: Zr–F 11.4 per nm² at 2.19–2.46 Å", "structure": {"cell_A": [[4.905, 0.0, 0.0], [0.0, 12.538, 0.0], [0.0, 0.0, 48.0]], "symbols": "F F Li F Zr F Li F F F F Li F Zr F Li F F F F Li F Zr F Li F F F F Li F Zr F Li F F F F Li F Zr F Li F F F F Li F Zr F Li F F F F Li F Zr F Li F F F F Li F Zr F Li F F F F Li F Zr F Li F F F F Li F Zr F Li F F F F Li F Zr F Li F F F F Li F Zr F Li F F Zr Zr Zr Zr Zr Zr Zr Zr Zr Zr Zr Zr Zr Zr Zr Zr Zr Zr Zr Zr Zr Zr Zr Zr Zr Zr Zr Zr Zr Zr Zr Zr Zr Zr Zr Zr Zr Zr Zr Zr", "substrate_atoms": 108, "positions_from_the_learned_potential_A": [[0.81, 5.82, 7.28], [0.83, 0.86, 8.26], [4.77, 2.35, 8.78], [4.03, 4.19, 8.78], [4.83, 6.07, 8.96], [3.15, 1.7, 9.26], [2.48, 3.48, 9.77], [1.58, 5.22, 9.87], [0.8, 2.68, 10.4], [4.08, 6.15, 10.9], [3.27, 3.6, 11.47], [2.45, 5.43, 11.67], [4.1, 0.92, 11.99], [0.01, 2.74, 12.28], [0.84, 4.57, 12.49], [2.44, 0.07, 12.71], [1.64, 1.84, 13.05], [3.27, 5.51, 13.53], [4.09, 2.8, 14.11], [3.27, 0.2, 14.58], [2.45, 1.98, 14.86], [1.63, 3.76, 15.15], [2.45, 5.6, 15.38], [0.82, 1.16, 15.62], [0.0, 2.94, 15.9], [4.09, 4.72, 16.19], [3.27, 2.12, 16.66], [1.63, 5.68, 17.23], [0.82, 3.08, 17.7], [4.91, 4.86, 17.99], [1.63, 0.37, 18.27], [2.45, 2.21, 18.51], [3.27, 4.04, 18.74], [2.45, 5.82, 19.03], [4.09, 1.33, 19.31], [0.82, 5.0, 19.78], [1.63, 2.29, 20.36], [3.28, 5.93, 20.89], [4.86, 1.53, 21.02], [4.11, 3.23, 21.56], [0.03, 5.07, 21.62], [3.27, 0.66, 21.97], [2.43, 2.38, 22.3], [1.64, 4.19, 22.51], [1.01, 1.75, 23.58], [4.15, 5.22, 23.54], [3.53, 2.8, 24.38], [2.49, 4.36, 24.14], [1.67, 6.11, 24.64], [0.05, 1.72, 25.36], [1.14, 3.61, 25.5], [4.9, 5.43, 25.42], [1.61, 0.32, 25.75], [3.26, 1.94, 26.78], [3.26, 12.09, 7.28], [3.28, 7.13, 8.26], [2.32, 8.61, 8.78], [1.57, 10.46, 8.78], [2.38, 12.34, 8.96], [0.69, 7.97, 9.26], [0.03, 9.75, 9.77], [4.03, 11.49, 9.87], [3.25, 8.95, 10.4], [1.63, 12.42, 10.9], [0.82, 9.87, 11.47], [4.9, 11.7, 11.67], [1.64, 7.19, 11.99], [2.47, 9.01, 12.28], [3.29, 10.84, 12.49], [4.9, 6.34, 12.71], [4.09, 8.11, 13.05], [0.82, 11.78, 13.53], [1.63, 9.07, 14.11], [0.82, 6.47, 14.58], [4.91, 8.25, 14.86], [4.09, 10.03, 15.15], [-0.0, 11.87, 15.38], [3.27, 7.43, 15.62], [2.45, 9.21, 15.9], [1.64, 10.99, 16.19], [0.82, 8.39, 16.66], [4.09, 11.95, 17.23], [3.27, 9.35, 17.7], [2.45, 11.13, 17.99], [4.09, 6.64, 18.27], [-0.0, 8.48, 18.51], [0.82, 10.31, 18.74], [0.0, 12.09, 19.03], [1.64, 7.6, 19.31], [3.27, 11.27, 19.78], [4.09, 8.56, 20.36], [0.79, 12.29, 20.92], [2.46, 7.75, 20.98], [1.66, 9.54, 21.41], [2.45, 11.39, 21.58], [0.88, 6.9, 21.95], [0.04, 8.75, 22.03], [4.08, 10.51, 22.43], [3.35, 7.88, 22.76], [1.68, 11.39, 23.49], [0.82, 8.89, 23.93], [0.02, 10.72, 24.08], [4.17, 12.44, 24.76], [2.51, 7.95, 24.52], [3.32, 9.77, 24.95], [2.65, 11.53, 25.09], [4.04, 7.13, 25.47], [1.65, 8.24, 26.43], [4.33, 11.26, 40.72], [1.88, 9.69, 39.57], [4.33, 9.7, 37.88], [1.88, 8.13, 36.67], [4.33, 11.27, 34.95], [1.88, 9.69, 33.8], [4.32, 9.7, 32.1], [1.85, 8.09, 30.94], [4.27, 11.38, 29.2], [1.78, 9.72, 28.16], [4.33, 1.86, 40.72], [1.88, 0.29, 39.57], [4.33, 0.3, 37.88], [1.88, 11.27, 36.67], [4.33, 1.86, 34.95], [1.88, 0.29, 33.8], [4.35, 0.32, 32.0], [1.84, 11.24, 30.89], [4.46, 1.99, 28.78], [1.83, 0.31, 27.92], [4.33, 5.0, 40.72], [1.88, 3.43, 39.57], [4.33, 3.43, 37.88], [1.88, 1.86, 36.67], [4.33, 5.0, 34.95], [1.88, 3.42, 33.8], [4.36, 3.4, 32.02], [1.97, 1.86, 30.7], [4.33, 5.02, 29.18], [1.81, 3.59, 27.72], [4.33, 8.13, 40.72], [1.88, 6.56, 39.57], [4.33, 6.57, 37.88], [1.88, 5.0, 36.67], [4.33, 8.13, 34.95], [1.88, 6.56, 33.8], [4.32, 6.52, 32.1], [1.87, 4.96, 30.79], [4.29, 8.2, 29.37], [1.87, 6.65, 28.11]], "relaxed_positions_A": [[0.81, 5.82, 7.28], [0.83, 0.86, 8.26], [4.77, 2.35, 8.78], [4.03, 4.19, 8.78], [4.83, 6.07, 8.96], [3.15, 1.7, 9.26], [2.48, 3.48, 9.77], [1.58, 5.22, 9.87], [0.8, 2.68, 10.4], [4.08, 6.15, 10.9], [3.27, 3.6, 11.47], [2.45, 5.43, 11.67], [4.1, 0.92, 11.99], [0.01, 2.74, 12.28], [0.84, 4.57, 12.49], [2.44, 0.07, 12.71], [1.64, 1.84, 13.05], [3.27, 5.51, 13.53], [4.09, 2.8, 14.11], [3.27, 0.2, 14.58], [2.45, 1.98, 14.86], [1.63, 3.76, 15.15], [2.45, 5.6, 15.38], [0.82, 1.16, 15.62], [0.0, 2.94, 15.9], [4.09, 4.72, 16.19], [3.27, 2.12, 16.66], [1.63, 5.68, 17.23], [0.82, 3.08, 17.7], [4.91, 4.86, 17.99], [1.63, 0.37, 18.27], [2.45, 2.21, 18.51], [3.27, 4.04, 18.74], [2.45, 5.82, 19.03], [4.09, 1.33, 19.31], [0.82, 5.0, 19.78], [1.63, 2.29, 20.36], [3.3, 5.92, 20.84], [4.92, 1.5, 21.22], [4.11, 3.22, 21.49], [0.03, 5.04, 21.65], [3.27, 0.64, 21.94], [2.48, 2.34, 22.49], [1.67, 4.2, 22.48], [0.88, 1.7, 23.37], [4.15, 5.18, 23.53], [3.41, 2.71, 24.2], [2.46, 4.34, 24.19], [1.7, 6.09, 24.58], [-0.05, 1.68, 25.26], [1.06, 3.56, 25.4], [4.97, 5.44, 25.43], [1.6, 0.41, 25.58], [3.15, 2.06, 26.65], [3.26, 12.09, 7.28], [3.28, 7.13, 8.26], [2.32, 8.61, 8.78], [1.57, 10.46, 8.78], [2.38, 12.34, 8.96], [0.69, 7.97, 9.26], [0.03, 9.75, 9.77], [4.03, 11.49, 9.87], [3.25, 8.95, 10.4], [1.63, 12.42, 10.9], [0.82, 9.87, 11.47], [4.9, 11.7, 11.67], [1.64, 7.19, 11.99], [2.47, 9.01, 12.28], [3.29, 10.84, 12.49], [4.9, 6.34, 12.71], [4.09, 8.11, 13.05], [0.82, 11.78, 13.53], [1.63, 9.07, 14.11], [0.82, 6.47, 14.58], [4.91, 8.25, 14.86], [4.09, 10.03, 15.15], [0.0, 11.87, 15.38], [3.27, 7.43, 15.62], [2.45, 9.21, 15.9], [1.64, 10.99, 16.19], [0.82, 8.39, 16.66], [4.09, 11.95, 17.23], [3.27, 9.35, 17.7], [2.45, 11.13, 17.99], [4.09, 6.64, 18.27], [0.0, 8.48, 18.51], [0.82, 10.31, 18.74], [0.0, 12.09, 19.03], [1.64, 7.6, 19.31], [3.27, 11.27, 19.78], [4.09, 8.56, 20.36], [0.82, 12.26, 20.87], [2.47, 7.72, 21.05], [1.66, 9.53, 21.36], [2.46, 11.37, 21.62], [0.87, 6.88, 21.89], [0.06, 8.7, 22.1], [4.12, 10.49, 22.39], [3.34, 7.86, 22.76], [1.67, 11.36, 23.48], [0.88, 8.86, 23.89], [0.01, 10.68, 24.11], [4.13, 12.4, 24.62], [2.55, 7.93, 24.58], [3.35, 9.77, 24.89], [2.64, 11.5, 25.15], [4.15, 7.12, 25.4], [1.75, 8.22, 26.46], [4.29, 11.23, 40.66], [1.84, 9.66, 39.52], [4.29, 9.66, 37.82], [1.84, 8.09, 36.61], [4.29, 11.23, 34.89], [1.84, 9.66, 33.74], [4.29, 9.75, 32.06], [1.82, 8.13, 30.97], [4.24, 11.54, 29.02], [1.77, 9.79, 28.17], [4.29, 1.82, 40.66], [1.84, 0.25, 39.52], [4.29, 0.26, 37.82], [1.84, 11.23, 36.61], [4.29, 1.83, 34.89], [1.84, 0.25, 33.74], [4.3, 0.37, 31.93], [1.83, 11.26, 30.85], [4.34, 2.03, 28.6], [1.78, 0.36, 27.76], [4.29, 4.96, 40.66], [1.84, 3.39, 39.52], [4.29, 3.4, 37.82], [1.84, 1.83, 36.61], [4.29, 4.96, 34.89], [1.84, 3.39, 33.74], [4.3, 3.42, 31.93], [1.92, 1.88, 30.56], [4.23, 5.01, 29.08], [1.7, 3.64, 27.66], [4.29, 8.09, 40.66], [1.84, 6.52, 39.52], [4.29, 6.53, 37.82], [1.84, 4.96, 36.61], [4.29, 8.09, 34.89], [1.84, 6.52, 33.74], [4.29, 6.55, 32.04], [1.82, 4.99, 30.83], [4.25, 8.27, 29.34], [1.77, 6.65, 28.18]], "largest_force_eV_per_A": 0.07}, "run_times": ["structure search with the learned potential PET-MAD and D3 (148 atoms): 181 s on 16 vCPUs (AMD EPYC).", "r²SCAN+rVV10 potentials and edges of a bulk crystal in our DFT code (9 atoms): 6 s on 16 vCPUs (AMD EPYC).", "HSE06 band edges of a bulk crystal in our DFT code (9 atoms): 6 s on 16 vCPUs (AMD EPYC).", "r²SCAN+rVV10 relaxation of a slab in our DFT code, 3 runs (40 to 148 atoms): 57 to 898 s each on 16 vCPUs (AMD EPYC).", "r²SCAN+rVV10 single point of a slab in our DFT code (148 atoms): 239 s on 60 vCPUs (AMD EPYC).", "r²SCAN+rVV10 single point of a slab in our DFT code, 2 runs (40 to 108 atoms): 68 to 161 s each on 16 vCPUs (AMD EPYC, Intel Xeon)."]}